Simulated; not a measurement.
{"series": "Ti at the Σ9 (114)[1-10] symmetric tilt boundary of fcc metals", "what_changes": "the host", "about": "These values are gathered from the members' own records, and the series may have further members that aren't given here. A pair of members is compared in the methods that have both. The methods disagree on it if two put it in opposite orders, each by more than any stated margin, and it's otherwise too close to tell if one is within that margin. Signs are counted likewise. A percentage is null where the mean size is within the margin. Agreement between methods doesn't show that they're right.", "quantities": [{"quantity": "segregation energy, in eV: the guest's lowest form at the boundary less its lowest in the bulk, so negative where it's bound", "methods_and_checks": ["r²SCAN relaxations, from a learned potential's search, with the other methods as single points on those structures, scaled to their own lattices. They're at 0 K, with one guest in a small periodic cell. In our tests on 14 cases in metals, twice the area moved the lowest segregation energy by 0.04 eV on average (6% of the mean size, and at most 0.20 eV), and the change in the work of separation by 0.05 eV on average (5% of the mean size, and at most 0.39 eV). Harder searches on other potentials found a form over 0.05 eV lower, in the bulk or at the boundary, in none of 40 random cases, and on the faces in 1 of 40. This sort missed its lab check, of segregation energies in metals. Differences between guests' enthalpies in one metal were off by 0.43 eV, or 139% of their measured size. The median of three of our higher-energy boundaries stood for a polycrystal. Ours is the lowest site's energy at 0 K, while a measurement is made hot, and averages over many sites."], "members": [{"member": "Cu", "r²SCAN": -0.42, "PBEsol": -0.41, "RPBE": -0.33}, {"member": "Rh", "r²SCAN": -0.3, "PBEsol": -0.33, "RPBE": -0.28}, {"member": "Ir", "r²SCAN": -0.41, "PBEsol": -0.44, "RPBE": -0.42}], "agreement": {"margin": 0.05, "all methods": {"on_each_member's_sign": {"agree": 3, "disagree": 0}, "on_each_pair's_order": {"agree": 1, "disagree": 0, "too_close_to_tell": 2}}, "PBEsol against r²SCAN": {"on_each_member's_sign": {"agree": 3, "disagree": 0}, "on_each_pair's_order": {"agree": 2, "disagree": 0, "too_close_to_tell": 1}, "mean_difference": -0.0167, "mean_absolute_difference_as_percent_of_the_mean_size": 6.2, "mean_absolute_difference_in_changes_between_members_as_percent_of_their_mean_size": 33.3}, "RPBE against r²SCAN": {"on_each_member's_sign": {"agree": 3, "disagree": 0}, "on_each_pair's_order": {"agree": 1, "disagree": 0, "too_close_to_tell": 2}, "mean_difference": 0.0333, "mean_absolute_difference_as_percent_of_the_mean_size": 10.6, "mean_absolute_difference_in_changes_between_members_as_percent_of_their_mean_size": 83.3}}}, {"quantity": "change in the ideal work of separation, in eV for each guest, when the boundary is parted into two free faces, with the guest in its lowest form on or just under either face", "methods_and_checks": ["r²SCAN relaxations, from a learned potential's search, with the other methods as single points on those structures, scaled to their own lattices. They're at 0 K, with one guest in a small periodic cell. In our tests on 14 cases in metals, twice the area moved the lowest segregation energy by 0.04 eV on average (6% of the mean size, and at most 0.20 eV), and the change in the work of separation by 0.05 eV on average (5% of the mean size, and at most 0.39 eV). Harder searches on other potentials found a form over 0.05 eV lower, in the bulk or at the boundary, in none of 40 random cases, and on the faces in 1 of 40. This sort passed its lab check, of the sign of a guest's effect on cohesion in metals. Most of those measurements are loose, and the size of the change is unchecked."], "members": [{"member": "Cu", "r²SCAN": 0.25, "PBEsol": 0.25, "RPBE": 0.2}, {"member": "Rh", "note": "In r²SCAN, on the faces, the cell without the guest is magnetic, which may be an artefact. So its faces are metastable, and the value of a guest that disturbs them is unsure by up to about 0.5 eV.", "r²SCAN": -0.27, "PBEsol": -0.23, "RPBE": -0.25}, {"member": "Ir", "note": "The parted cell's thin grains or its second boundary changed as it relaxed. ", "r²SCAN": -0.21, "PBEsol": -0.12, "RPBE": -0.15}], "agreement": {"margin": 0.05, "all methods": {"on_each_member's_sign": {"agree": 3, "disagree": 0}, "on_each_pair's_order": {"agree": 3, "disagree": 0}}, "PBEsol against r²SCAN": {"on_each_member's_sign": {"agree": 3, "disagree": 0}, "on_each_pair's_order": {"agree": 3, "disagree": 0}, "mean_difference": 0.0433, "mean_absolute_difference_as_percent_of_the_mean_size": 17.8, "mean_absolute_difference_in_changes_between_members_as_percent_of_their_mean_size": 17.3}, "RPBE against r²SCAN": {"on_each_member's_sign": {"agree": 3, "disagree": 0}, "on_each_pair's_order": {"agree": 3, "disagree": 0}, "mean_difference": 0.01, "mean_absolute_difference_as_percent_of_the_mean_size": 17.8, "mean_absolute_difference_in_changes_between_members_as_percent_of_their_mean_size": 21.2}}}]}